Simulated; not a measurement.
{"formula": "Pd6Au5S", "space_group": "Immm", "property": "Bader charges", "method": {"name": "r²SCAN, with Bader's analysis of the density", "program": "our DFT code", "known_error": "In our tests on over 100 crystals, our DFT code's and VASP's mean charges of an element differed by 0.01 e in the median, and by about 0.3 e at most, in perchlorates, where our DFT code's match a calculation with all the electrons."}, "notes": ["Sites are numbered by element in the order of the structure's list, and are given only where an element's atoms differ by 0.05 e or more.", "A Bader charge is not an oxidation state: in a salt it's usually smaller, and in an alloy it also counts how the atoms share the space.", "Our own script averages the atoms' charges, and gives any maximum of the density on a bond between two like atoms of a non-metal or metalloid to those atoms.", "Electrons between the atoms, as in an electride, count as an atom's unless the density has a maximum there.", "The values leave out spin–orbit coupling."], "structure": {"cell": {"a": 4.396, "b": 6.986, "c": 12.543}, "sites": [["Pd", "4g", 0, 0.2985, 0], ["Pd", "8l", 0, 0.2137, 0.3516], ["Au", "2b", 0, 0.5, 0.5], ["Au", "4i", 0, 0, 0.1515], ["Au", "4j", 0.5, 0, 0.2946], ["S", "2c", 0.5, 0.5, 0]], "relaxed_in": "r²SCAN", "starting_structure": "a guess, made by putting other elements into a known structure and scaling its cell"}, "values": {"mean_charges_e": {"Pd": 0.14, "Au": -0.11, "S": -0.29}, "charges_of_unlike_sites_e": {"Au1": -0.09, "Au2": -0.09, "Au3": -0.14}, "mean_basin_volumes_Å3": {"Pd": 14.9, "Au": 17.9, "S": 13.4}}, "ground_state": {"method": "r²SCAN", "program": "our DFT code", "energy_above_hull_meV_per_atom": 56, "magnetic_order": "none"}, "run_times": {"this_property": ["Our DFT code, r²SCAN single point with Bader charges (12 atoms, 480 k-points): 20 s on 16 vCPUs (Intel Xeon)."]}}